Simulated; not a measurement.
{"formula": "Ca4Au3In", "space_group": "Pmm2", "property": "Bader charges", "method": {"name": "r²SCAN, with Bader's analysis of the density", "program": "our DFT code", "known_error": "In our tests on over 100 crystals, our DFT code's and VASP's mean charges of an element differed by 0.01 e in the median, and by about 0.3 e at most, in perchlorates, where our DFT code's match a calculation with all the electrons."}, "notes": ["Sites are numbered by element in the order of the structure's list, and are given only where an element's atoms differ by 0.05 e or more.", "A Bader charge is not an oxidation state: in a salt it's usually smaller, and in an alloy it also counts how the atoms share the space.", "Our own script averages the atoms' charges, and gives any maximum of the density on a bond between two like atoms of a non-metal or metalloid to those atoms.", "Electrons between the atoms, as in an electride, count as an atom's unless the density has a maximum there.", "The values leave out spin–orbit coupling."], "values": {"mean_charges_e": {"Ca": 1.38, "Au": -1.49, "In": -1.06}, "charges_of_unlike_sites_e": {"Ca1": 1.34, "Ca2": 1.39, "Ca3": 1.4, "Ca4": 1.39, "Au1": -1.38, "Au2": -1.41, "Au3": -1.66}, "mean_basin_volumes_Å3": {"Ca": 15.3, "Au": 37.3, "In": 38.5}}, "structure": {"cell": {"a": 4.035, "b": 4.625, "c": 11.328}, "sites": [["Ca", "1a", 0, 0, 0], ["Ca", "1b", 0, 0.5, 0.3024], ["Ca", "1c", 0.5, 0, 0.5096], ["Ca", "1d", 0.5, 0.5, 0.7809], ["Au", "1a", 0, 0, 0.7259], ["Au", "1b", 0, 0.5, 0.571], ["Au", "1c", 0.5, 0, 0.2291], ["In", "1d", 0.5, 0.5, 0.0764]], "relaxed_in": "r²SCAN", "starting_structure": "a guess, made by putting other elements into a known structure and scaling its cell"}, "ground_state": {"method": "r²SCAN", "program": "our DFT code", "energy_above_hull_meV_per_atom": 41, "magnetic_order": "none"}, "run_times": {"this_property": ["Our DFT code, r²SCAN single point with Bader charges (8 atoms, 432 k-points): 52 s on 4 vCPUs (Intel Xeon)."]}}